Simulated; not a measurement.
{"material": "R-3m Sb(0001) on P4₂/ncm AuI(001)", "family": "metals on semiconductors and insulators", "design": {"substrate": "AuI", "film": "Sb", "fit": 1}, "method": "One abrupt interface between two stoichiometric slabs in vacuum, at 0 K, with the film strained to the substrate. Indices are on the axes of each space group's standard setting. Each crystal was relaxed beforehand in r²SCAN+rVV10 in VASP. The learned potential PET-MAD ranked its faces and endings, and with D3 chose the arrangement, and but for magnetic metals and some other magnets set the film's thinning and inner displacements and each slab's far face, which DFT holds as they are. r²SCAN+rVV10 in our DFT code (PAW, 480 eV, dipole correction) relaxed up to 6 Å on each side of the interface, and the same atoms of each slab alone, for up to three pairs of endings. The values are those of the pair with the highest work of separation less the cost of its two cuts, which is the potential's less what the bare slabs gain in DFT. Band edges are those of the unstrained bulk crystals in HSE06, plus any spin–orbit shift from r²SCAN in VASP, lined up by the atoms' potentials in each slab's middle, and followed to the interface along any field there.", "check_against_measurements": {"summary": "The barriers were compared with published measurements on 249 pairs, whatever face was measured and with a pair's two barriers related by its measured gap, and were 0.45 eV off for electrons and 0.53 for holes (root mean square), with the largest misses on wide gaps. Their differences between two substrates under one metal beat predicting none, though for electrons only narrowly without the gaps of over 5 eV, but those between two metals on one substrate didn't: they were 0.44 eV off against 0.38, though 70% of those measured at 0.2 eV or more had the right sign. The works were compared with those of 62 pairs, mostly from liquid drops on ceramics or glass and then raised by 28% (the median by which the solid metals' calculated surface energies exceed their liquids' measured surface tensions), and were 0.76 J/m² too high on average, most of all on nitrides, SiC and diamond, and their differences were worse than predicting none (1.04 against 0.54 J/m²). The dipole is unchecked. Where two metals' barriers were calculated to differ by 0.65 eV or more, the measured difference was typically a third of that, so a ranking of metals is the calculation's, and may not hold in real contacts. The 25 electron barriers that were calculated at 0.6 eV or less, with 1.5 eV or more for holes, were 0.5 eV too low on average. About a fifth of the library was added after this comparison: most of its magnets, ordered alloys and semimetals, every crystal of over 24 atoms, and those with Pr, Nd or a noble gas. Eleven electron barriers with those metals, seven of them Cr's, were then 0.77 eV off, or 0.43 without Cr on BN, which was 2.2 eV too low. Three more were stopped unfinished.", "properties": {"electron barrier": {"bar": "missed, with an error in a change of substrate of 0.63 eV, against a bar of 0.40 and 1.31 for predicting no change", "least_change_taken_as_resolved": "0.65 eV"}, "hole barrier": {"bar": "missed, with an error in a change of substrate of 0.80 eV, against a bar of 0.40 and 1.71 for predicting no change", "least_change_taken_as_resolved": "0.8 eV"}}, "failed": {"a barrier's change between two metals on one substrate": "an error of 0.44 eV, against a bar of 0.40 and 0.38 for predicting no change", "work of separation": "an error in a change of 1.04 J/m², against a bar of 0.45 and 0.54 for predicting no change"}}, "known_limit": "Against measurements of liquid metals on crystals with a gap, this method's works of separation did worse than predicting no change. They are those of ideal, clean faces, and can be many times the measured ones, above all on diamond, SiC and nitrides.", "warnings": ["Nothing tests how far the two crystals would react in time, or whether this interface could be grown. Other faces, endings or oxygen contents can give very different values."], "caution": "Some of these results are doubtful; see the notes after them.", "substrate": {"formula": "AuI", "space_group": "P4_2/ncm", "lattice_lengths_A": [4.278, 4.278, 13.999], "face": "(001)", "cells_in_the_ending": 1, "outer_planes_before_relaxing": "I, Au₂ at 2.1 Å", "on_the_relaxed_bare_face": "each element's outermost atom lies at a depth of 0.0 Å for I and 2.2 Å for Au", "hse06_gap_eV": 2.1, "r2scan_rvv10_gap_without_spin_orbit_coupling_eV": 1.67, "spin_orbit_coupling_included": true, "bare_ionisation_energy_eV": 5.13, "bare_electron_affinity_eV": 3.03}, "film": {"formula": "Sb", "space_group": "R-3m", "lattice_lengths_A": [4.33, 4.33, 11.337], "face": "(0001)", "cells_in_the_ending": 1, "outer_planes_before_relaxing": "Sb, Sb at 1.5 Å", "note": "The lattice lengths are the unstrained crystal's, and the bare levels the strained film's.", "bare_work_function_eV": 4.09}, "fit": "6 cells of Sb(0001) on 5 of AuI(001), with [1-210] along [100], in 91.5 Å² and 108 atoms; the film is strained by −1.2% and −4.9% in the plane and +4.2% along its normal", "values": {"electron_barrier_eV": 0.97, "hole_barrier_eV": 1.13, "work_of_separation_J_per_m2": 0.22, "shortest_distance_across_A": 3.7, "interface_dipole_eV": 0.09}, "standard_errors": {}, "definitions": {"electron_barrier_eV": "The substrate's conduction edge less the Fermi level.", "hole_barrier_eV": "The Fermi level less the substrate's valence edge.", "work_of_separation_J_per_m2": "The energy to part the interface into two relaxed slabs, with the film still strained.", "shortest_distance_across_A": "The shortest distance between an atom of the substrate and one of the film.", "interface_dipole_eV": "How far joining raises the film's levels against the substrate's, from where a common vacuum level puts them."}, "search": ["the learned potential PET-MAD, with D3's dispersion, relaxed 32 placings, and has a work of separation of 0.26 J/m² for this one", "AuI ends, before relaxing and in one cell of its face, in I, Au₂ at 2.1 Å", "Sb ends, before relaxing and in one cell of its face, in Sb, Sb at 1.5 Å"], "other_endings": [], "bonding": "shortest distance across 3.70 Å (Sb–I, the film's atom first); contacts within 1.17 times their covalent radii and 0.7 Å of both atoms' shortest: none", "structure": {"cell_A": [[4.278, 0.0, 0.0], [0.0, 21.388, 0.0], [0.0, 0.0, 50.4]], "symbols": "I Au Au I I Au Au I I Au Au I I Au Au I I Au Au I I Au Au I I Au Au I I Au Au I I Au Au I I Au Au I I Au Au I I Au Au I I Au Au I I Au Au I I Au Au I Sb Sb Sb Sb Sb Sb Sb Sb Sb Sb Sb Sb Sb Sb Sb Sb Sb Sb Sb Sb Sb Sb Sb Sb Sb Sb Sb Sb Sb Sb Sb Sb Sb Sb Sb Sb Sb Sb Sb Sb Sb Sb Sb Sb Sb Sb Sb Sb", "substrate_atoms": 60, "positions_from_the_learned_potential_A": [[0.0, 2.14, 7.59], [1.07, 1.07, 9.75], [3.21, 3.21, 9.76], [2.14, 0.0, 11.92], [0.0, 2.14, 14.62], [3.21, 1.07, 16.77], [1.07, 3.21, 16.77], [2.14, 0.0, 18.91], [4.25, 2.16, 21.62], [1.09, 1.09, 23.75], [3.2, 3.23, 23.8], [2.21, 0.05, 25.92], [0.0, 6.42, 7.59], [1.07, 5.35, 9.75], [3.21, 7.49, 9.76], [2.14, 4.28, 11.92], [0.0, 6.42, 14.62], [3.21, 5.35, 16.77], [1.07, 7.49, 16.77], [2.14, 4.28, 18.91], [0.01, 6.4, 21.66], [1.07, 5.33, 23.83], [3.18, 7.48, 23.8], [2.14, 4.26, 26.01], [0.0, 10.7, 7.59], [1.07, 9.63, 9.75], [3.21, 11.77, 9.76], [2.14, 8.56, 11.92], [0.0, 10.69, 14.62], [3.21, 9.62, 16.77], [1.07, 11.76, 16.77], [2.14, 8.56, 18.91], [0.08, 10.66, 21.56], [1.11, 9.59, 23.75], [3.33, 11.71, 23.74], [2.05, 8.51, 25.98], [0.0, 14.98, 7.59], [1.07, 13.9, 9.75], [3.21, 16.04, 9.76], [2.14, 12.83, 11.92], [0.0, 14.97, 14.62], [3.21, 13.9, 16.77], [1.07, 16.04, 16.77], [2.14, 12.83, 18.91], [0.01, 14.97, 21.76], [1.2, 13.83, 23.82], [3.13, 16.11, 23.83], [2.39, 12.78, 25.96], [0.0, 19.25, 7.59], [1.07, 18.18, 9.75], [3.21, 20.32, 9.76], [2.14, 17.11, 11.92], [0.0, 19.25, 14.62], [3.21, 18.18, 16.77], [1.07, 20.32, 16.77], [2.14, 17.11, 18.91], [4.25, 19.26, 21.56], [0.99, 18.22, 23.76], [3.19, 20.35, 23.72], [1.95, 17.14, 25.98], [1.31, 17.8, 42.81], [3.45, 16.64, 41.24], [1.31, 15.51, 38.82], [3.45, 14.36, 37.26], [3.45, 16.71, 34.9], [1.31, 15.56, 33.35], [1.33, 17.97, 30.99], [3.47, 16.81, 29.42], [3.45, 14.23, 42.81], [1.32, 13.08, 41.24], [3.45, 11.94, 38.82], [1.31, 10.79, 37.26], [1.31, 13.14, 34.9], [3.45, 11.99, 33.35], [3.43, 14.42, 31.01], [1.28, 13.3, 29.43], [1.31, 10.67, 42.81], [3.45, 9.51, 41.24], [1.31, 8.38, 38.82], [3.45, 7.23, 37.26], [3.45, 9.58, 34.9], [1.31, 8.43, 33.34], [1.32, 10.86, 30.95], [3.47, 9.74, 29.35], [3.45, 7.1, 42.81], [1.32, 5.95, 41.24], [3.45, 4.81, 38.82], [1.31, 3.66, 37.26], [1.31, 6.01, 34.9], [3.45, 4.86, 33.34], [3.44, 7.31, 30.89], [1.3, 6.16, 29.31], [1.31, 3.54, 42.81], [3.45, 2.38, 41.24], [1.31, 1.25, 38.82], [3.45, 0.1, 37.26], [3.45, 2.45, 34.9], [1.31, 1.3, 33.34], [1.32, 3.74, 30.86], [3.46, 2.55, 29.3], [3.45, 21.36, 42.81], [1.32, 20.21, 41.24], [3.45, 19.07, 38.82], [1.31, 17.92, 37.26], [1.31, 20.27, 34.9], [3.45, 19.12, 33.35], [3.44, 0.17, 30.92], [1.29, 20.35, 29.39]], "relaxed_positions_A": [[0.0, 2.14, 7.59], [1.07, 1.07, 9.75], [3.21, 3.21, 9.76], [2.14, 0.0, 11.92], [0.0, 2.14, 14.62], [3.21, 1.07, 16.77], [1.07, 3.21, 16.77], [2.14, 0.0, 18.91], [4.26, 2.17, 21.63], [1.09, 1.08, 23.74], [3.21, 3.22, 23.8], [2.18, 0.03, 25.9], [0.0, 6.42, 7.59], [1.07, 5.35, 9.75], [3.21, 7.49, 9.76], [2.14, 4.28, 11.92], [0.0, 6.42, 14.62], [3.21, 5.35, 16.77], [1.07, 7.49, 16.77], [2.14, 4.28, 18.91], [0.0, 6.4, 21.67], [1.07, 5.33, 23.82], [3.18, 7.49, 23.79], [2.15, 4.27, 25.98], [0.0, 10.7, 7.59], [1.07, 9.63, 9.75], [3.21, 11.77, 9.76], [2.14, 8.56, 11.92], [0.0, 10.69, 14.62], [3.21, 9.62, 16.77], [1.07, 11.76, 16.77], [2.14, 8.56, 18.91], [0.08, 10.66, 21.56], [1.11, 9.59, 23.74], [3.32, 11.71, 23.74], [2.06, 8.52, 25.95], [0.0, 14.98, 7.59], [1.07, 13.9, 9.75], [3.21, 16.04, 9.76], [2.14, 12.83, 11.92], [0.0, 14.97, 14.62], [3.21, 13.9, 16.77], [1.07, 16.04, 16.77], [2.14, 12.83, 18.91], [0.01, 14.97, 21.77], [1.2, 13.81, 23.81], [3.12, 16.11, 23.82], [2.37, 12.77, 25.94], [0.0, 19.25, 7.59], [1.07, 18.18, 9.75], [3.21, 20.32, 9.76], [2.14, 17.11, 11.92], [0.0, 19.25, 14.62], [3.21, 18.18, 16.77], [1.07, 20.32, 16.77], [2.14, 17.11, 18.91], [4.25, 19.26, 21.57], [0.99, 18.22, 23.76], [3.18, 20.35, 23.71], [1.96, 17.15, 25.95], [1.31, 17.82, 42.85], [3.45, 16.66, 41.28], [1.31, 15.53, 38.86], [3.45, 14.38, 37.3], [3.45, 16.73, 34.94], [1.31, 15.56, 33.38], [1.33, 17.98, 31.0], [3.47, 16.8, 29.43], [3.45, 14.25, 42.85], [1.31, 13.1, 41.28], [3.45, 11.96, 38.86], [1.31, 10.81, 37.3], [1.31, 13.16, 34.94], [3.45, 12.0, 33.37], [3.42, 14.43, 31.02], [1.28, 13.29, 29.44], [1.31, 10.69, 42.85], [3.45, 9.53, 41.28], [1.31, 8.4, 38.86], [3.45, 7.25, 37.3], [3.45, 9.6, 34.94], [1.31, 8.43, 33.37], [1.33, 10.86, 30.96], [3.48, 9.73, 29.35], [3.45, 7.12, 42.85], [1.31, 5.97, 41.28], [3.45, 4.83, 38.86], [1.31, 3.68, 37.3], [1.31, 6.03, 34.94], [3.45, 4.87, 33.37], [3.44, 7.3, 30.88], [1.29, 6.15, 29.3], [1.31, 3.56, 42.85], [3.45, 2.4, 41.28], [1.31, 1.27, 38.86], [3.45, 0.12, 37.3], [3.45, 2.47, 34.94], [1.31, 1.31, 33.37], [1.33, 3.73, 30.85], [3.47, 2.54, 29.29], [3.45, 21.38, 42.85], [1.31, 20.23, 41.28], [3.45, 19.09, 38.86], [1.31, 17.94, 37.3], [1.31, 20.29, 34.94], [3.45, 19.13, 33.37], [3.43, 0.18, 30.93], [1.29, 20.35, 29.4]], "largest_force_eV_per_A": 0.03}, "notes_on_the_results": {"warnings": ["Sb has few states at its Fermi level, which its faces, strain or doping can therefore move, and it's calculated without spin–orbit coupling."]}, "run_times": ["structure search with the learned potential PET-MAD and D3 (108 atoms): 114 s on 16 vCPUs (AMD EPYC).", "r²SCAN+rVV10 potentials and edges of a bulk crystal in our DFT code (8 atoms): 5 s on 16 vCPUs (AMD EPYC).", "HSE06 band edges of a bulk crystal in our DFT code (8 atoms): 18 s on 16 vCPUs (AMD EPYC).", "r²SCAN+rVV10 relaxation of a slab in our DFT code, 3 runs (48 to 108 atoms): 61 to 635 s each on 16 vCPUs (Intel Xeon).", "r²SCAN+rVV10 single point of a slab in our DFT code, 2 runs (60 to 108 atoms): 266 to 826 s each on 60 vCPUs (Intel Xeon).", "r²SCAN+rVV10 single point of a slab in our DFT code (48 atoms): 238 s on 16 vCPUs (Intel Xeon)."]}